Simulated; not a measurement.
{"formula": "Y12InGa7", "space_group": "I4/mcm", "property": "Bader charges", "method": {"name": "r²SCAN, with Bader's analysis of the density", "program": "our DFT code", "known_error": "In our tests on over 100 crystals, our DFT code's and VASP's mean charges of an element differed by 0.01 e in the median, and by about 0.3 e at most, in perchlorates, where our DFT code's match a calculation with all the electrons."}, "notes": ["Sites are numbered by element in the order of the structure's list, and are given only where an element's atoms differ by 0.05 e or more.", "A Bader charge is not an oxidation state: in a salt it's usually smaller, and in an alloy it also counts how the atoms share the space.", "Our own script averages the atoms' charges, and gives any maximum of the density on a bond between two like atoms of a non-metal or metalloid to those atoms.", "Electrons between the atoms, as in an electride, count as an atom's unless the density has a maximum there."], "caution": "The crystal's structure or ground state is in some doubt; see the notes after the results.", "structure": {"cell": {"a": 11.717, "c": 14.944}, "sites": [["Y", "8g", 0, 0.5, 0.1452], ["Y", "8h", 0.1693, 0.6693, 0], ["Y", "32m", 0.0686, 0.2052, 0.139], ["In", "4c", 0, 0, 0], ["Ga", "4a", 0, 0, 0.25], ["Ga", "8h", 0.3815, 0.8815, 0], ["Ga", "16l", 0.1778, 0.6778, 0.1993]], "relaxed_in": "r²SCAN", "starting_structure": "a guess, made by putting other elements into another crystal's structure, and relaxing or resizing it with learned potentials"}, "values": {"mean_charges_e": {"Y": 1.46, "In": -2.25, "Ga": -2.19}, "charges_of_unlike_sites_e": {"Y1": 1.35, "Y2": 1.44, "Y3": 1.5, "Ga1": -2.13, "Ga2": -2.49, "Ga3": -2.05}, "mean_basin_volumes_Å3": {"Y": 18.6, "In": 46.3, "Ga": 34.7}}, "ground_state": {"method": "r²SCAN", "program": "our DFT code", "energy_above_hull_meV_per_atom": 0, "magnetic_order": "ferromagnetic", "kind_of_order_is_decided_in_this_method": false}, "notes_on_the_results": {"notes": ["The remaining notes are on the crystal's structure and ground state.", "The magnetic order is undecided, since a rougher run with opposed spins, which are slight within the atomic spheres, ended near or below parallel spins and wasn't followed up. DFT often gives a metal weak moments that the real one lacks, so this one's may not be real."]}, "run_times": {"this_property": ["Our DFT code, r²SCAN single point with Bader charges, 2 runs (40 atoms, 5×5×5 k-mesh, spin-polarised): 4.4 to 5.1 min each on 16 vCPUs (Intel Xeon)."]}}